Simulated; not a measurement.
{"property": "how strain changes a point defect's energies", "host": "zinc-blende GaSb", "formula": "GaSb", "defect": "vanadium on a site of Ga", "symbol": "V_Ga", "method": "Plane-wave PAW DFT, in a supercell of 256 sites with one k-point away from Γ, Gaussian smearing of 0.01 eV and no symmetry, at 0 K and without vibrations, dispersion or spin–orbit coupling. Each charge starts from its own lowest site, structure and spin, which a search of many sites, rebonded shapes and random moves had found in r²SCAN and HSE06, without strain. HSE06 relaxed the atoms to 0.005 eV/Å without strain, and to 0.01 at each strain of the series. DD-r²SCAN and r²SCAN each moved the atoms again, without strain. Each method has its own lattice and elastic constants, and its cutoff's middle is 390 eV in HSE06, 450 eV in DD-r²SCAN and 450 eV in r²SCAN. DD-r²SCAN is a dielectric-dependent global hybrid on r²SCAN, whose 6.5% of exact exchange is the inverse of r²SCAN's optical permittivity. Each relaxed cell was searched for lower electronic states, with an open shell's net spin held. A strained one starts from the unstrained structure and magnetic order, so another form may come lower under strain. Dipoles come from the stress less the perfect supercell's, averaged over the defect's own symmetry. Charged formation energies have Kumagai and Oba's correction, with r²SCAN's static permittivity and its slope in the strain. Their dipoles take the band edge's own slope, in place of the program's estimated offset.", "known_error": "Against measurements, and as a share of their mean size, HSE06 missed the volumes of 12 dopants in Si, Ge, GaAs and diamond by 20% on average, the pressure shifts of 16 levels in Si, Ge, GaAs and InP by 19%, and the traceless dipoles of 6 defects in Si and diamond by 26%, with every clear sign right. Most of those levels' shifts are largely the band's own. No other host was checked, and so no oxide or nitride.", "definitions": "Strain and stress are positive in tension. The conventional cell's a lies along x and its b in the plane of x and y, and tensors are listed as xx, yy, zz, yz, xz and xy. The elastic dipole is minus the formation energy's slope in the strain, with the atoms' chemical potentials fixed. The relaxation volume is that energy's slope in the pressure, where 1 Å³ is 6.24 meV/GPa. It's the crystal's change of volume at a fixed number of sites. An atom's listed neighbours are only its nearest, and may leave out bonds that are over about a tenth longer. A charged defect's values depend on where its electrons go, and have the Fermi level tied to the valence band's top unless they name the conduction band. Where a strain splits either edge, dipoles and slopes take its mean, while the series takes the highest valence state and the lowest conduction one. Under biaxial strain the crystal is a film on the named plane with a free face, and under uniaxial stress a bar along the named direction with free sides, both by linear elasticity. Slopes are for the printed orientation under each equivalent plane or direction. The series takes at each sign the one that lowers the energy most, as if the defect could turn. Each charge is oriented and turned by itself, so the difference of two charges' printed slopes needn't be a level's.", "notes": [], "host_crystal": {"space_group": "F-43m", "a_b_c_Å": {"HSE06": [6.141, 6.141, 6.141], "DD-r²SCAN": [6.122, 6.122, 6.122], "r²SCAN": [6.132, 6.132, 6.132]}, "volume_per_atom_Å3": {"HSE06": 28.94, "DD-r²SCAN": 28.68, "r²SCAN": 28.82}, "bulk_modulus_GPa": {"HSE06": 54, "DD-r²SCAN": 55, "r²SCAN": 54}, "elastic_constants_in_HSE06_GPa": {"C11": 87, "C12": 37, "C44": 44}, "band_gap_eV": {"HSE06": 0.73, "DD-r²SCAN": 0.73, "r²SCAN": 0.42}, "gap_under_pressure_meV_per_GPa": {"HSE06": 153.1, "DD-r²SCAN": 145.1, "r²SCAN": 141.1}, "dipole_to_add_per_unit_charge_for_the_conduction_band_in_HSE06_eV": [8.2, 8.2, 8.2, 0.0, 0.0, 0.0]}, "states": [{"charge": 0, "net_spin_μB": 2, "structure_in_HSE06": {"point_group_within_0.04_Å": "-43m", "in_words": "One V has 4 Sb at 2.69 Å, and lies on a site of Ga, which in the perfect crystal has 4 neighbours at a mean 2.66 Å. The largest moments, in μB, are 2.29 on V.", "nearest_atoms_Å": ["V 0.00 0.00 0.00", "Sb -1.55 1.55 1.55", "Sb -1.55 -1.55 -1.55", "Sb 1.55 1.55 -1.55", "Sb 1.55 -1.55 1.55"]}, "Bader_charges_and_volumes_in_HSE06": "V +1.07 e and 16.2 Å³; the perfect host's Ga +0.44 e and 20.6 Å³; the perfect host's Sb -0.44 e and 37.3 Å³", "elastic_dipole_eV": {"HSE06": [1.1, 1.1, 1.1, 0.0, 0.0, 0.0], "DD-r²SCAN": [1.1, 1.1, 1.1, 0.0, 0.0, 0.0], "r²SCAN": [0.9, 0.9, 0.9, 0.0, 0.0, 0.0]}, "relaxation_volume_Å3": {"HSE06": 3.2, "DD-r²SCAN": 3.3, "r²SCAN": 2.7}, "slopes_of_the_formation_energy": {"meV_per_%_of_biaxial_strain": {"(0 0 1), (0 1 0), (1 0 0)": {"HSE06": -13, "DD-r²SCAN": -13, "r²SCAN": -10}}, "meV_per_%_of_strain_under_uniaxial_stress": {"[1 1 0], [1 -1 0], [1 0 -1], [0 1 1], [0 1 -1], [1 0 1]": {"HSE06": -6, "DD-r²SCAN": -6, "r²SCAN": -5}}}}, {"charge": -1, "net_spin_μB": 3, "structure_in_HSE06": {"point_group_within_0.04_Å": "3m", "in_words": "One V has 4 Sb at 2.71 Å, and lies 0.18 Å from a site of Ga, which in the perfect crystal has 4 neighbours at a mean 2.66 Å. The largest moments, in μB, are 2.72 on V.", "nearest_atoms_Å": ["V 0.00 0.00 0.00", "Sb -1.57 -1.56 -1.56", "Sb -1.38 1.65 1.65", "Sb 1.65 1.66 -1.37", "Sb 1.65 -1.37 1.66"]}, "Bader_charges_and_volumes_in_HSE06": "V +0.98 e and 17.3 Å³", "elastic_dipole_eV": {"HSE06": [1.8, 1.8, 1.8, 1.3, 1.3, 1.3], "DD-r²SCAN": [1.6, 1.6, 1.6, 1.4, 1.4, 1.4], "r²SCAN": [1.3, 1.3, 1.3, 1.3, 1.3, 1.3]}, "relaxation_volume_Å3": {"HSE06": 5.3, "DD-r²SCAN": 4.8, "r²SCAN": 3.9}, "relaxation_volume_with_the_Fermi_level_at_the_conduction_band_Å3": {"HSE06": -19.2, "DD-r²SCAN": -18.5, "r²SCAN": -18.7}, "slopes_of_the_formation_energy": {"meV_per_%_of_biaxial_strain": {"(0 0 1), (0 1 0), (1 0 0)": {"HSE06": -20, "DD-r²SCAN": -19, "r²SCAN": -15}}, "meV_per_%_of_strain_under_uniaxial_stress": {"[1 1 0], [0 1 1], [1 0 1]": {"HSE06": -24, "DD-r²SCAN": -23, "r²SCAN": -21}, "[1 -1 0], [1 0 -1], [0 1 -1]": {"HSE06": 4, "DD-r²SCAN": 5, "r²SCAN": 6}}}}], "levels": [{"transition": "(0/-1)", "notes": ["In r²SCAN it lies outside the gap."], "above_the_valence_band_eV": {"HSE06": 0.55, "DD-r²SCAN": 0.62, "r²SCAN": 0.57}, "growth_of_its_distance_from_the_valence_band_meV_per_GPa": {"HSE06": 13, "DD-r²SCAN": 9, "r²SCAN": 7}, "growth_of_its_distance_from_the_conduction_band_meV_per_GPa": {"HSE06": 140, "DD-r²SCAN": 136, "r²SCAN": 134}}], "agreement_of_the_methods": "Each of the defect's volumes and slopes has 3 methods. Of the 8 that aren't close to zero, they agree on every sign, and their range is a median 18% of the largest size. They agree on the order of the charges' volumes.", "series_in_HSE06": {"hydrostatic_pressure": {"volume_change_%": [-1.5, 0.0, 1.5], "pressure_GPa": [0.83, 0.0, -0.77], "band_gap_eV": [0.858, 0.734, 0.612], "charge_0": {"change_in_formation_energy_meV": [17, 0, -16], "mean_distance_from_V_to_its_4_nearest_Sb_Å": [2.671, 2.685, 2.698]}, "charge_-1": {"change_in_formation_energy_meV": [26, 0, -27], "mean_distance_from_V_to_its_4_nearest_Sb_Å": [2.697, 2.711, 2.726]}, "(0/-1)_above_the_valence_band_eV": [0.557, 0.548, 0.537]}, "biaxial_strain_on_(0 0 1)_unless_another_is_named": {"strain_%": [-2.0, -1.0, 0.0, 1.0, 2.0], "stress_GPa": [-2.0, -0.96, 0.0, 0.9, 1.73], "volume_change_per_unit_strain": 1.16, "band_gap_eV": [0.836, 0.788, 0.734, 0.565, 0.399], "rise_of_the_valence_top_beyond_its_mean_slope_meV": [84, 40, 0, 73, 143], "what_spin–orbit_coupling_would_add_to_that_rise_meV": [4, 1, 0, -33, -59], "charge_0": {"change_in_formation_energy_meV": [11, 10, 0, -15, -34], "mean_distance_from_V_to_its_4_nearest_Sb_Å": [2.665, 2.675, 2.685, 2.695, 2.705]}, "charge_-1": {"change_in_formation_energy_meV": [-82, -31, 0, -118, -236], "mean_distance_from_V_to_its_4_nearest_Sb_Å": [2.688, 2.7, 2.711, 2.72, 2.731]}, "(0/-1)_above_the_valence_band_eV": [0.455, 0.508, 0.548, 0.446, 0.346]}, "uniaxial_stress_along_[1 1 0]_unless_another_is_named": {"strain_%": [-1.0, 0.0, 1.0], "stress_GPa": [-0.93, 0.0, 0.88], "volume_change_per_unit_strain": 0.56, "band_gap_eV": [0.717, 0.734, 0.653], "rise_of_the_valence_top_beyond_its_mean_slope_meV": [61, 0, 34], "what_spin–orbit_coupling_would_add_to_that_rise_meV": [-27, 0, -6], "charge_0": {"change_in_formation_energy_meV": [4, 0, -8], "mean_distance_from_V_to_its_4_nearest_Sb_Å": [2.68, 2.685, 2.69]}, "charge_-1": {"direction": ["[1 -1 0]", null, "[1 1 0]"], "change_in_formation_energy_meV": [-67, 0, -80], "mean_distance_from_V_to_its_4_nearest_Sb_Å": [2.705, 2.711, 2.715]}, "(0/-1)_above_the_valence_band_eV": [0.478, 0.548, 0.476]}}, "run_times": ["HSE06 relaxation and search for lower states of the perfect supercell, in the DFT code (256 atoms): 101 s on one H100.", "HSE06 relaxation and search for lower states, in the DFT code, 3 runs (256 atoms): 127 to 195 s each on one H100.", "HSE06 relaxations and searches for lower states under strain of the perfect supercell, in the DFT code, 4 runs (256 atoms): 193 to 376 s each on one H100.", "HSE06 relaxations and searches for lower states under strain, in the DFT code, 2 runs (256 atoms): 898 to 1,620 s each on one H100.", "DD-r²SCAN relaxation and search for lower states of the perfect supercell, in the DFT code (256 atoms): 137 s on one H100.", "DD-r²SCAN relaxation and search for lower states, in the DFT code, 2 runs (256 atoms): 147 to 210 s each on one H100.", "r²SCAN relaxation and search for lower states of the perfect supercell, in the DFT code (256 atoms): 336 s on 32 vCPUs (Intel Xeon).", "r²SCAN relaxation and search for lower states, in the DFT code, 2 runs (256 atoms): 849 to 1,478 s each on 32 vCPUs (Intel Xeon 6975P-C)."]}